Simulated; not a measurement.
{"material": "I4/mmm Sr₄As₂O(001) on I-42m Ag₂ZnSnS₄(001)", "family": "junctions of semiconductors and insulators", "design": {"substrate": "Ag2ZnSnS4", "film": "Sr4As2O", "fit": 1}, "method": "One abrupt interface between two stoichiometric slabs in vacuum, at 0 K, with the film strained to the substrate. Indices are on the axes of each space group's standard setting. Each crystal was relaxed beforehand in r²SCAN+rVV10 in VASP. The learned potential PET-MAD ranked its faces and endings, and with D3 chose the arrangement, and but for magnetic metals and some other magnets set the film's thinning and inner displacements and each slab's far face, which DFT holds as they are. r²SCAN+rVV10 in our DFT code (PAW, 480 eV, dipole correction) relaxed up to 6 Å on each side of the interface, and the same atoms of each slab alone, for up to three pairs of endings. The values are those of the pair with the highest work of separation less the cost of its two cuts, which is the potential's less what the bare slabs gain in DFT. Band edges are those of the unstrained bulk crystals in HSE06, plus any spin–orbit shift from r²SCAN in VASP, lined up by the atoms' potentials in each slab's middle, and followed to the interface along any field there.", "check_against_measurements": {"summary": "The valence offsets were compared with published measurements on 103 pairs, whatever face was measured, and the conduction offsets on 40, many of them derived from measured gaps. They were 0.91 and 0.93 eV off (root mean square). Half of the valence offsets were within 0.38 eV, but 19 missed by over 1 eV, and the worst by 3.9 eV. Sorted afterwards, those with a face that is said to be made neutral by a partly filled plane, or with a warning of a field, did no better than predicting no change, and those with a gap of over 6 eV were about 1.2 eV off. The work and the dipole are unchecked. About a fifth of the library was added after this comparison: most of its magnets, ordered alloys and semimetals, every crystal of over 24 atoms, and those with Pr, Nd or a noble gas.", "properties": {"valence offset": {"bar": "missed, with a mean error in a change of 0.92 eV, against a bar of 0.35 and 1.76 for predicting no change", "least_change_taken_as_resolved": "0.95 eV"}, "conduction offset": {"bar": "missed, with a mean error in a change of 0.70 eV, against a bar of 0.35 and 1.42 for predicting no change", "least_change_taken_as_resolved": "0.95 eV"}}}, "warnings": ["Nothing tests how far the two crystals would react in time, or whether this interface could be grown. Other faces, endings or oxygen contents can give very different values."], "caution": "Some of these results are doubtful; see the notes after them.", "substrate": {"formula": "Ag2ZnSnS4", "space_group": "I-42m", "lattice_lengths_A": [5.451, 5.451, 12.152], "face": "(001)", "cells_in_the_ending": 1, "outer_planes_before_relaxing": "Ag, S₂ at 1.6 Å (the cut goes through a plane of Ag₂, and leaves it partly filled, with Ag)", "on_the_relaxed_bare_face": "each element's outermost atom lies at a depth of 0.0 Å for Ag, 0.4 Å for S, 1.8 Å for Zn and 1.9 Å for Sn", "hse06_gap_eV": 1.32, "r2scan_rvv10_gap_without_spin_orbit_coupling_eV": 0.64, "spin_orbit_coupling_included": true, "bare_ionisation_energy_eV": 5.62, "bare_electron_affinity_eV": 4.3}, "film": {"formula": "Sr4As2O", "space_group": "I4/mmm", "lattice_lengths_A": [4.839, 4.839, 16.302], "face": "(001)", "cells_in_the_ending": 1, "outer_planes_before_relaxing": "Sr, As at 0.6 Å, Sr₂O at 2.8 Å", "on_the_relaxed_bare_face": "each element's outermost atom lies at a depth of 0.0 Å for Sr, 0.5 Å for As and 2.6 Å for O", "note": "The lattice lengths are the unstrained crystal's, and the bare levels the strained film's.", "hse06_gap_eV": 1.75, "r2scan_rvv10_gap_without_spin_orbit_coupling_eV": 1.52, "spin_orbit_coupling_included": true, "bare_ionisation_energy_eV": 3.76, "bare_electron_affinity_eV": 2.01}, "fit": "5 cells of Sr₄As₂O(001) on 4 of Ag₂ZnSnS₄(001), with [120] along [100], in 118.8 Å² and 233 atoms; the film is strained by +0.8% and +0.8% in the plane and −0.2% along its normal", "values": {"valence_offset_eV": 1.12, "conduction_offset_eV": 1.54, "work_of_separation_J_per_m2": 1.06, "shortest_distance_across_A": 2.48, "interface_dipole_eV": -0.75, "alignment": "staggered (type II), with the lower conduction edge in Ag₂ZnSnS₄ and the higher valence edge in Sr₄As₂O"}, "standard_errors": {"valence_offset_eV": 0.2, "conduction_offset_eV": 0.2, "interface_dipole_eV": 0.2}, "definitions": {"valence_offset_eV": "The film's valence edge less the substrate's.", "conduction_offset_eV": "The film's conduction edge less the substrate's.", "work_of_separation_J_per_m2": "The energy to part the interface into two relaxed slabs, with the film still strained.", "shortest_distance_across_A": "The shortest distance between an atom of the substrate and one of the film.", "interface_dipole_eV": "How far joining raises the film's levels against the substrate's, from where a common vacuum level puts them.", "standard_errors": "Rough allowances for tied endings, a field in a slab, charge in r²SCAN's bands or a semimetal's gap on the k-mesh. They aren't statistical, and leave out the method's own error."}, "search": ["the learned potential PET-MAD, with D3's dispersion, relaxed 32 placings, and has a work of separation of 1.15 J/m² for this one", "Ag₂ZnSnS₄ ends, before relaxing and in one cell of its face, in Ag, S₂ at 1.6 Å (the cut goes through a plane of Ag₂, and leaves it partly filled, with Ag)", "Sr₄As₂O ends, before relaxing and in one cell of its face, in Sr, As at 0.6 Å, Sr₂O at 2.8 Å"], "other_endings": [], "bonding": "shortest distance across 2.48 Å (As–Ag, the film's atom first); contacts within 1.17 times their covalent radii and 0.7 Å of both atoms' shortest: As–Ag 3.4 per nm² at 2.48–2.53 Å, Sr–S 6.7 per nm² at 3.08–3.16 Å, Sr–Ag 1.7 per nm² at 3.11 Å", "structure": {"cell_A": [[10.901, 0.0, 0.0], [0.0, 10.901, 0.0], [0.0, 0.0, 60.48]], "symbols": "Ag S S Zn Sn S S Ag Ag S S Zn Sn S S Ag Ag S S Zn Sn S S Ag Ag S S Zn Sn S S Ag Ag S S Zn Sn S S Ag Ag S S Zn Sn S S Ag Ag S S Zn Sn S S Ag Ag S S Zn Sn S S Ag Ag S S Zn Sn S S Ag Ag S S Zn Sn S S Ag Ag S S Zn Sn S S Ag Ag S S Zn Sn S S Ag Ag S S Zn Sn S S Ag Ag S S Zn Sn S S Ag Ag S S Zn Sn S S Ag Ag S S Zn Sn S S Ag Sr As Sr Sr O As Sr Sr As Sr Sr O As Sr Sr As Sr Sr O As Sr Sr As Sr Sr O As Sr Sr As Sr Sr O As Sr Sr As Sr Sr O As Sr Sr As Sr Sr O As Sr Sr As Sr Sr O As Sr Sr As Sr Sr O As Sr Sr As Sr Sr O As Sr Sr As Sr Sr O As Sr Sr As Sr Sr O As Sr Sr As Sr Sr O As Sr Sr As Sr Sr O As Sr Sr As Sr Sr O As Sr", "substrate_atoms": 128, "positions_from_the_learned_potential_A": [[2.72, 0.0, 7.1], [1.13, 1.62, 7.51], [4.31, 3.84, 7.5], [2.72, 2.73, 8.89], [10.9, 0.0, 8.95], [4.03, 1.4, 10.34], [1.42, 4.07, 10.34], [0.0, 2.73, 11.98], [2.73, 0.0, 11.98], [4.12, 4.12, 13.62], [1.33, 1.33, 13.62], [0.0, 0.0, 15.02], [2.73, 2.73, 15.02], [1.33, 4.12, 16.42], [4.12, 1.33, 16.42], [2.73, 0.0, 18.06], [0.0, 2.73, 18.06], [1.4, 1.4, 19.7], [4.05, 4.05, 19.7], [2.73, 2.73, 21.1], [0.0, 0.0, 21.1], [4.05, 1.4, 22.5], [1.4, 4.05, 22.5], [0.0, 2.73, 24.14], [2.73, 0.0, 24.14], [4.14, 4.16, 25.8], [1.24, 1.29, 25.72], [0.11, 10.78, 27.19], [2.54, 2.84, 27.04], [1.28, 4.18, 28.67], [3.75, 1.32, 28.46], [5.64, 2.07, 29.97], [2.72, 5.46, 7.1], [1.13, 7.08, 7.51], [4.31, 9.29, 7.5], [2.72, 8.18, 8.89], [10.9, 5.45, 8.95], [4.03, 6.85, 10.34], [1.42, 9.52, 10.34], [0.0, 8.18, 11.98], [2.73, 5.45, 11.98], [4.12, 9.57, 13.62], [1.33, 6.78, 13.62], [0.0, 5.45, 15.02], [2.73, 8.18, 15.02], [1.33, 9.57, 16.42], [4.12, 6.78, 16.42], [2.73, 5.45, 18.06], [0.0, 8.18, 18.06], [1.4, 6.85, 19.7], [4.05, 9.5, 19.7], [2.73, 8.18, 21.1], [0.0, 5.45, 21.1], [4.05, 6.85, 22.5], [1.4, 9.5, 22.5], [0.0, 8.18, 24.14], [2.73, 5.45, 24.14], [4.18, 9.58, 25.72], [1.28, 6.71, 25.8], [10.81, 5.52, 27.29], [2.87, 8.04, 27.04], [1.68, 9.55, 28.48], [4.16, 6.7, 28.65], [6.12, 7.71, 30.05], [8.17, 0.0, 7.1], [6.58, 1.62, 7.51], [9.76, 3.84, 7.5], [8.17, 2.73, 8.89], [5.45, 0.0, 8.95], [9.48, 1.4, 10.34], [6.87, 4.07, 10.34], [5.45, 2.73, 11.98], [8.18, 0.0, 11.98], [9.57, 4.12, 13.62], [6.78, 1.33, 13.62], [5.45, 0.0, 15.02], [8.18, 2.73, 15.02], [6.78, 4.12, 16.42], [9.57, 1.33, 16.42], [8.18, 0.0, 18.06], [5.45, 2.73, 18.06], [6.85, 1.4, 19.7], [9.5, 4.05, 19.7], [8.18, 2.73, 21.1], [5.45, 0.0, 21.1], [9.5, 1.4, 22.5], [6.85, 4.05, 22.5], [5.45, 2.73, 24.14], [8.18, 0.0, 24.14], [9.55, 4.12, 25.88], [6.74, 1.32, 25.81], [5.32, 0.08, 27.19], [8.23, 2.6, 27.22], [6.83, 3.96, 28.71], [9.61, 1.13, 28.62], [10.2, 3.21, 30.05], [8.17, 5.46, 7.1], [6.58, 7.08, 7.51], [9.76, 9.29, 7.5], [8.17, 8.18, 8.89], [5.45, 5.45, 8.95], [9.48, 6.85, 10.34], [6.87, 9.52, 10.34], [5.45, 8.18, 11.98], [8.18, 5.45, 11.98], [9.57, 9.57, 13.62], [6.78, 6.78, 13.62], [5.45, 5.45, 15.02], [8.18, 8.18, 15.02], [6.78, 9.57, 16.42], [9.57, 6.78, 16.42], [8.18, 5.45, 18.06], [5.45, 8.18, 18.06], [6.85, 6.85, 19.7], [9.5, 9.5, 19.7], [8.18, 8.18, 21.1], [5.45, 5.45, 21.1], [9.5, 6.85, 22.5], [6.85, 9.5, 22.5], [5.45, 8.18, 24.14], [8.18, 5.45, 24.14], [9.58, 9.55, 25.81], [6.78, 6.75, 25.87], [5.53, 5.33, 27.28], [8.1, 8.27, 27.21], [6.75, 9.77, 28.62], [9.5, 6.9, 28.7], [10.67, 8.78, 29.97], [1.58, 2.15, 53.38], [0.49, 9.76, 52.86], [10.3, 1.05, 50.67], [2.67, 10.86, 50.67], [1.58, 2.14, 50.79], [0.49, 9.77, 48.43], [10.3, 6.5, 47.81], [0.49, 9.77, 45.31], [1.58, 2.14, 44.7], [2.67, 10.86, 42.5], [10.3, 1.05, 42.5], [0.49, 9.77, 42.49], [1.58, 2.14, 40.29], [0.49, 9.77, 39.68], [1.58, 2.14, 37.18], [0.49, 9.77, 36.57], [10.31, 1.06, 34.31], [2.68, 10.86, 34.3], [1.6, 2.11, 34.66], [0.42, 9.79, 32.18], [10.15, 6.22, 31.64], [3.76, 8.69, 53.38], [2.67, 5.4, 52.86], [1.58, 7.59, 50.67], [4.85, 6.5, 50.67], [3.76, 8.68, 50.79], [2.67, 5.41, 48.43], [1.58, 2.14, 47.81], [2.67, 5.41, 45.31], [3.76, 8.68, 44.7], [4.85, 6.5, 42.5], [1.58, 7.59, 42.5], [2.67, 5.41, 42.49], [3.76, 8.68, 40.29], [2.67, 5.41, 39.68], [3.76, 8.68, 37.18], [2.67, 5.41, 36.57], [1.59, 7.57, 34.39], [4.81, 6.55, 34.38], [3.75, 8.71, 34.66], [2.68, 5.4, 32.22], [2.25, 2.31, 30.9], [8.12, 10.87, 53.38], [7.03, 7.58, 52.86], [5.94, 9.77, 50.67], [9.21, 8.68, 50.67], [8.12, 10.86, 50.79], [7.03, 7.59, 48.43], [5.94, 4.32, 47.81], [7.03, 7.59, 45.31], [8.12, 10.86, 44.7], [9.21, 8.68, 42.5], [5.94, 9.77, 42.5], [7.03, 7.59, 42.49], [8.12, 10.86, 40.29], [7.03, 7.59, 39.68], [8.12, 10.86, 37.18], [7.03, 7.59, 36.57], [5.94, 9.76, 34.28], [9.22, 8.71, 34.37], [8.12, 10.86, 34.62], [7.15, 7.52, 32.29], [6.04, 4.63, 31.62], [10.3, 6.51, 53.38], [9.21, 3.22, 52.86], [8.12, 5.41, 50.67], [0.49, 4.32, 50.67], [10.3, 6.5, 50.79], [9.21, 3.23, 48.43], [8.12, 10.86, 47.81], [9.21, 3.23, 45.31], [10.3, 6.5, 44.7], [0.49, 4.32, 42.5], [8.12, 5.41, 42.5], [9.21, 3.23, 42.49], [10.3, 6.5, 40.29], [9.21, 3.23, 39.68], [10.3, 6.5, 37.18], [9.21, 3.23, 36.57], [8.12, 5.4, 34.53], [0.54, 4.27, 34.35], [10.31, 6.47, 34.38], [9.09, 3.27, 32.27], [8.18, 0.02, 31.08], [5.94, 4.33, 53.38], [4.85, 1.04, 52.86], [3.76, 3.23, 50.67], [7.03, 2.14, 50.67], [5.94, 4.32, 50.79], [4.85, 1.05, 48.43], [3.76, 8.68, 47.81], [4.85, 1.05, 45.31], [5.94, 4.32, 44.7], [7.03, 2.14, 42.5], [3.76, 3.23, 42.5], [4.85, 1.05, 42.49], [5.94, 4.32, 40.29], [4.85, 1.05, 39.68], [5.94, 4.32, 37.18], [4.85, 1.05, 36.57], [3.76, 3.25, 34.39], [7.02, 2.12, 34.36], [5.94, 4.35, 34.42], [4.94, 1.06, 32.17], [3.11, 8.41, 30.92]], "relaxed_positions_A": [[2.72, 0.0, 7.1], [1.13, 1.62, 7.51], [4.31, 3.84, 7.5], [2.72, 2.73, 8.89], [10.9, 0.0, 8.95], [4.03, 1.4, 10.34], [1.42, 4.07, 10.34], [0.0, 2.73, 11.98], [2.73, 0.0, 11.98], [4.12, 4.12, 13.62], [1.33, 1.33, 13.62], [0.0, 0.0, 15.02], [2.73, 2.73, 15.02], [1.33, 4.12, 16.42], [4.12, 1.33, 16.42], [2.73, 0.0, 18.06], [0.0, 2.73, 18.06], [1.4, 1.4, 19.7], [4.05, 4.05, 19.7], [2.73, 2.73, 21.1], [0.0, 0.0, 21.1], [4.05, 1.4, 22.5], [1.4, 4.05, 22.5], [0.0, 2.73, 24.14], [2.73, 0.0, 24.14], [4.13, 4.15, 25.78], [1.24, 1.28, 25.71], [0.1, 10.79, 27.2], [2.55, 2.82, 27.04], [1.28, 4.17, 28.65], [3.76, 1.33, 28.47], [5.69, 2.06, 29.97], [2.72, 5.46, 7.1], [1.13, 7.08, 7.51], [4.31, 9.29, 7.5], [2.72, 8.18, 8.89], [10.9, 5.45, 8.95], [4.03, 6.85, 10.34], [1.42, 9.52, 10.34], [0.0, 8.18, 11.98], [2.73, 5.45, 11.98], [4.12, 9.57, 13.62], [1.33, 6.78, 13.62], [0.0, 5.45, 15.02], [2.73, 8.18, 15.02], [1.33, 9.57, 16.42], [4.12, 6.78, 16.42], [2.73, 5.45, 18.06], [0.0, 8.18, 18.06], [1.4, 6.85, 19.7], [4.05, 9.5, 19.7], [2.73, 8.18, 21.1], [0.0, 5.45, 21.1], [4.05, 6.85, 22.5], [1.4, 9.5, 22.5], [0.0, 8.18, 24.14], [2.73, 5.45, 24.14], [4.18, 9.59, 25.71], [1.29, 6.73, 25.78], [10.82, 5.54, 27.28], [2.87, 8.06, 27.05], [1.65, 9.54, 28.49], [4.14, 6.71, 28.64], [6.12, 7.64, 30.02], [8.17, 0.0, 7.1], [6.58, 1.62, 7.51], [9.76, 3.84, 7.5], [8.17, 2.73, 8.89], [5.45, 0.0, 8.95], [9.48, 1.4, 10.34], [6.87, 4.07, 10.34], [5.45, 2.73, 11.98], [8.18, 0.0, 11.98], [9.57, 4.12, 13.62], [6.78, 1.33, 13.62], [5.45, 0.0, 15.02], [8.18, 2.73, 15.02], [6.78, 4.12, 16.42], [9.57, 1.33, 16.42], [8.18, 0.0, 18.06], [5.45, 2.73, 18.06], [6.85, 1.4, 19.7], [9.5, 4.05, 19.7], [8.18, 2.73, 21.1], [5.45, 0.0, 21.1], [9.5, 1.4, 22.5], [6.85, 4.05, 22.5], [5.45, 2.73, 24.14], [8.18, 0.0, 24.14], [9.55, 4.13, 25.86], [6.75, 1.33, 25.8], [5.33, 0.08, 27.2], [8.23, 2.61, 27.22], [6.82, 3.96, 28.69], [9.59, 1.13, 28.62], [10.19, 3.24, 30.02], [8.17, 5.46, 7.1], [6.58, 7.08, 7.51], [9.76, 9.29, 7.5], [8.17, 8.18, 8.89], [5.45, 5.45, 8.95], [9.48, 6.85, 10.34], [6.87, 9.52, 10.34], [5.45, 8.18, 11.98], [8.18, 5.45, 11.98], [9.57, 9.57, 13.62], [6.78, 6.78, 13.62], [5.45, 5.45, 15.02], [8.18, 8.18, 15.02], [6.78, 9.57, 16.42], [9.57, 6.78, 16.42], [8.18, 5.45, 18.06], [5.45, 8.18, 18.06], [6.85, 6.85, 19.7], [9.5, 9.5, 19.7], [8.18, 8.18, 21.1], [5.45, 5.45, 21.1], [9.5, 6.85, 22.5], [6.85, 9.5, 22.5], [5.45, 8.18, 24.14], [8.18, 5.45, 24.14], [9.57, 9.55, 25.8], [6.78, 6.75, 25.86], [5.5, 5.33, 27.28], [8.09, 8.27, 27.22], [6.74, 9.75, 28.62], [9.49, 6.9, 28.68], [10.62, 8.79, 29.97], [1.59, 2.16, 53.36], [0.5, 9.77, 52.84], [10.31, 1.06, 50.65], [2.68, 10.87, 50.65], [1.59, 2.15, 50.77], [0.5, 9.78, 48.4], [10.31, 6.51, 47.79], [0.5, 9.78, 45.29], [1.59, 2.15, 44.68], [2.68, 10.87, 42.47], [10.31, 1.06, 42.48], [0.5, 9.78, 42.47], [1.59, 2.15, 40.27], [0.5, 9.78, 39.66], [1.59, 2.15, 37.16], [0.5, 9.78, 36.55], [10.32, 1.08, 34.31], [2.68, 10.87, 34.31], [1.62, 2.12, 34.62], [0.43, 9.83, 32.15], [10.19, 6.23, 31.68], [3.77, 8.7, 53.36], [2.68, 5.41, 52.84], [1.59, 7.6, 50.65], [4.86, 6.51, 50.65], [3.77, 8.69, 50.77], [2.68, 5.42, 48.4], [1.59, 2.15, 47.79], [2.68, 5.42, 45.29], [3.77, 8.69, 44.68], [4.86, 6.51, 42.47], [1.59, 7.6, 42.48], [2.68, 5.42, 42.47], [3.77, 8.69, 40.27], [2.68, 5.42, 39.66], [3.77, 8.69, 37.16], [2.68, 5.42, 36.55], [1.6, 7.58, 34.39], [4.81, 6.55, 34.37], [3.75, 8.71, 34.61], [2.69, 5.42, 32.19], [2.25, 2.34, 30.96], [8.13, 10.88, 53.36], [7.04, 7.59, 52.84], [5.95, 9.78, 50.65], [9.22, 8.69, 50.65], [8.13, 10.87, 50.77], [7.04, 7.6, 48.4], [5.95, 4.33, 47.79], [7.04, 7.6, 45.29], [8.13, 10.87, 44.68], [9.22, 8.69, 42.47], [5.95, 9.78, 42.48], [7.04, 7.6, 42.47], [8.13, 10.87, 40.27], [7.04, 7.6, 39.66], [8.13, 10.87, 37.16], [7.04, 7.6, 36.55], [5.95, 9.76, 34.3], [9.23, 8.72, 34.36], [8.13, 10.87, 34.54], [7.16, 7.56, 32.27], [6.06, 4.62, 31.68], [10.31, 6.52, 53.36], [9.22, 3.23, 52.84], [8.13, 5.42, 50.65], [0.5, 4.33, 50.65], [10.31, 6.51, 50.77], [9.22, 3.24, 48.4], [8.13, 10.87, 47.79], [9.22, 3.24, 45.29], [10.31, 6.51, 44.68], [0.5, 4.33, 42.47], [8.13, 5.42, 42.48], [9.22, 3.24, 42.47], [10.31, 6.51, 40.27], [9.22, 3.24, 39.66], [10.31, 6.51, 37.16], [9.22, 3.24, 36.55], [8.13, 5.42, 34.52], [0.55, 4.28, 34.36], [10.31, 6.48, 34.3], [9.11, 3.27, 32.26], [8.16, -0.01, 31.19], [5.95, 4.34, 53.36], [4.86, 1.05, 52.84], [3.77, 3.24, 50.65], [7.04, 2.15, 50.65], [5.95, 4.33, 50.77], [4.86, 1.06, 48.4], [3.77, 8.69, 47.79], [4.86, 1.06, 45.29], [5.95, 4.33, 44.68], [7.04, 2.15, 42.47], [3.77, 3.24, 42.48], [4.86, 1.06, 42.47], [5.95, 4.33, 40.27], [4.86, 1.06, 39.66], [5.95, 4.33, 37.16], [4.86, 1.06, 36.55], [3.77, 3.25, 34.39], [7.03, 2.12, 34.36], [5.95, 4.35, 34.31], [4.94, 1.02, 32.15], [3.13, 8.46, 30.98]], "largest_force_eV_per_A": 0.017}, "notes_on_the_results": {"known_limit": "Our DFT code often warns that a k-mesh, which is shifted off Γ, lacks the crystal's symmetry. For 107 bulk crystals with that warning, the HSE06 gaps were within 0.1 eV of VASP's. Its effect on the slabs is untested. ", "warnings": ["Ag₂ZnSnS₄'s bare levels, and so the dipole, are those of its partly filled plane, and may be far from a real surface's. So may the line-up, where the crystals hardly bond.", "In r²SCAN's narrower gaps the two crystals' bands overlap, so charge that passes between them may make the offsets too small.", "The crystals have begun to react or mix, and the values include that. These atoms have lost at least half of their shortest bonds to their own crystal, and are bonded to the other: 2 Sr of Sr₄As₂O (from O to S)."]}, "run_times": ["structure search with the learned potential PET-MAD and D3 (233 atoms): 625 s on 16 vCPUs (AMD EPYC).", "r²SCAN+rVV10 potentials and edges of a bulk crystal in our DFT code, 2 runs (7 to 8 atoms): 5 to 9 s each on 16 vCPUs (AMD EPYC, Intel Xeon).", "HSE06 band edges of a bulk crystal in our DFT code, 2 runs (7 to 8 atoms): 8 to 12 s each on 16 vCPUs (AMD EPYC).", "r²SCAN+rVV10 relaxation of a slab in our DFT code, 3 runs (105 to 233 atoms): 91 to 2,814 s each on 16 vCPUs (Intel Xeon).", "r²SCAN+rVV10 single point of a slab in our DFT code, 3 runs (105 to 233 atoms): 102 to 547 s each on 16 vCPUs (Intel Xeon)."]}